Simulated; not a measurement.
{"series": "Reactions of HfI4 in the gas: insertion at Hf–I", "what_changes": "the other molecule", "about": "These values are gathered from the members' own records, and the series may have further members that aren't given here. A pair of members is compared in the methods that have both. The methods disagree on it if two put it in opposite orders, each by more than any stated margin, and it's otherwise too close to tell if one is within that margin. Signs are counted likewise. A percentage is null where the mean size is within the margin. Agreement between methods doesn't show that they're right.", "quantities": [{"quantity": "the reaction's enthalpy at 298 K, in kJ/mol", "methods_and_checks": ["Single points in def2-TZVPD in PySCF, on ωB97X-D3(BJ) structures (or in a few cases ωB97X-V's) that the learned potential OrbMol-v2 proposed, with harmonic thermal terms. Each is one reaction of free molecules in the gas, which was listed by rule, and the pair may react faster in another way. Against measurements on small molecules, ωB97M-V missed three of our five marks. Its reaction enthalpies are off by 7 kJ/mol on average (8%) in 27 cases with no transition metal, which passed, and by 20 (24%) in 14 with one, which missed. Its 16 rates of abstraction are off threefold on average, which passed. Its 12 other rates are off twentyfold, and their changes between like cases by 106%, which missed. The worst are its only two of transition metals: Ti(NMe2)4 with NH3 is ten million times too slow, for no known reason, and Fe(CO)4 with H2, which changes spin, 20,000 times too fast. Its 20 activation energies are off by 7 kJ/mol (42%), which missed. In that order CCSD(T), which lacks that Ti case, is off by 6%, 16%, elevenfold, eightfold and 21%. Four more cases have no calculated rate. Nearly all the rates are of silanes and germanes, and none is of Mo, W, Ru, Rh or Ir, nor of an exchange between centres, a silylation, an addition to an oxo or a transfer of O."], "members": [{"note": "Its own record has doubts.", "ωB97M-V": -111.6, "PW6B95-D3(BJ)": -122.4, "PBE0-D3(BJ)": -131.8, "r²SCAN-D4": -126.3}, {"note": "Its own record has doubts.", "ωB97M-V": -49.9, "PW6B95-D3(BJ)": -66.7, "PBE0-D3(BJ)": -76.4, "r²SCAN-D4": -65.7}, {"note": "Its own record has doubts.", "ωB97M-V": -30.5, "PW6B95-D3(BJ)": -47.6, "PBE0-D3(BJ)": -57.2, "r²SCAN-D4": -54.1}, {"note": "Its own record has doubts.", "ωB97M-V": -140.8, "PW6B95-D3(BJ)": -157.8, "PBE0-D3(BJ)": -166.9, "r²SCAN-D4": -160.4}, {"note": "Its own record has doubts.", "ωB97M-V": -98.9, "PW6B95-D3(BJ)": -115.7, "PBE0-D3(BJ)": -125.2, "r²SCAN-D4": -116.7}]}]}